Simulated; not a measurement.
{"formula": "Y2TaB6", "space_group": "P6/mmm", "property": "orbital make-up of the electronic states", "method": {"name": "r²SCAN, with Löwdin's projections of the states", "program": "our DFT code", "known_error": "In our tests on 61 crystals, our DFT code and VASP agreed within 0.05 eV on a centre and 1 point on a share nine times in ten, but another choice of orbitals often changes a share by 10 to 60% of itself, and typically moves a centre by 0.1 eV, or by 0.3 for an early metal's d and 0.7 for a metal's p."}, "notes": ["Our DFT code projects the states on free atoms' orbitals, made orthogonal by Löwdin's method, and our own script averages over energy, so counts and shares are approximate.", "A shell's centre is the mean energy of the middle 80% of its filled states, over all its element's atoms, and its marks are the means around their 10% and 90% points. Its count includes its share of the bonds, so a formally empty shell has one too.", "Energies are from the Fermi level, and states are counted down to −17 eV. A shell may have gaps between its marks, so its centre is a mean and needn't be a level. Weight in a distant band can pull a mark far out, and the centre too.", "Densities of states are of both spins, and are converged to about 5%, except beside narrow peaks and in dips. Those at the Fermi level are averaged over about 0.1 eV, so beside a steep edge they take in its tail.", "The rest of the states lies in shells that aren't named, such as most elements' outer s, or in no orbital, as between the atoms. Most metals' empty p shells aren't projected on, so their neighbours' counts and shares take in part of that weight.", "The d shell of Y is wide enough to take in part of the neighbours' states, so its weight in the filled states and at the Fermi level can be too high.", "These states are calculated without spin–orbit coupling, which would split Ta 5d."], "structure": {"cell": {"a": 5.583, "c": 3.635}, "sites": [["Y", "2c", "1/3", "2/3", 0], ["Ta", "1a", 0, 0, 0], ["B", "6k", 0.3183, 0, 0.5]], "relaxed_in": "r²SCAN", "starting_structure": "a guess, made by putting other elements into a known structure and scaling its cell"}, "values": {"filled_shells": {"Y 4d": {"electrons_per_atom": 2.1, "centre_eV": -3.45, "lower_mark_eV": -9.0, "upper_mark_eV": -0.5}, "Ta 5d": {"electrons_per_atom": 3.7, "centre_eV": -2.94, "lower_mark_eV": -8.2, "upper_mark_eV": -0.7}, "B 2p": {"electrons_per_atom": 2.4, "centre_eV": -3.98, "lower_mark_eV": -8.4, "upper_mark_eV": -1.6}}, "states_at_the_fermi_level_per_eV_per_atom": 0.2, "mean_states_per_eV_per_atom_in_ranges_from_the_fermi_level": {"−1.5 to 0 eV": 0.25, "−0.3 to 0 eV": 0.22, "0 to 0.3 eV": 0.16, "0 to 1.5 eV": 0.12}, "shares_at_the_fermi_level_percent": {"Y 4d": 45, "B 2p": 32, "Ta 5d": 20, "the rest": 3}, "states_at_the_fermi_level_per_eV_per_atom_of_its_element": {"Y 4d": 0.4, "Ta 5d": 0.36, "B 2p": 0.094}}, "ground_state": {"method": "r²SCAN", "program": "our DFT code", "energy_above_hull_meV_per_atom": 24, "magnetic_order": "none"}, "notes_on_the_results": {"notes": ["Within 1.5 eV of the Fermi level the density of states, per eV and atom and averaged over about 0.1 eV, is highest (0.37) at −1.45 eV. Within 1.5 eV of the Fermi level it is lowest (0.075) at +0.80 eV."]}, "run_times": {"this_property": ["Our DFT code, r²SCAN single point with density of states (9 atoms, 640 k-points, 3,528-point k-mesh for the density of states): 9 s on 16 vCPUs (AMD EPYC)."]}}